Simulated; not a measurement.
{"material": "P-3m1 MgCl₂(0001) on R-3m NaInSe₂(10-14)", "family": "junctions of semiconductors and insulators", "design": {"substrate": "NaInSe2", "film": "MgCl2", "fit": 1}, "method": "One abrupt interface between two stoichiometric slabs in vacuum, at 0 K, with the film strained to the substrate. Indices are on the axes of each space group's standard setting. Each crystal was relaxed beforehand in r²SCAN+rVV10 in VASP. The learned potential PET-MAD ranked its faces and endings, and with D3 chose the arrangement, and but for magnetic metals and some other magnets set the film's thinning and inner displacements and each slab's far face, which DFT holds as they are. r²SCAN+rVV10 in our DFT code (PAW, 480 eV, dipole correction) relaxed up to 6 Å on each side of the interface, and the same atoms of each slab alone, for up to three pairs of endings. The values are those of the pair with the highest work of separation less the cost of its two cuts, which is the potential's less what the bare slabs gain in DFT. Band edges are those of the unstrained bulk crystals in HSE06, plus any spin–orbit shift from r²SCAN in VASP, lined up by the atoms' potentials in each slab's middle, and followed to the interface along any field there.", "check_against_measurements": {"summary": "The valence offsets were compared with published measurements on 103 pairs, whatever face was measured, and the conduction offsets on 40, many of them derived from measured gaps. They were 0.91 and 0.93 eV off (root mean square). Half of the valence offsets were within 0.38 eV, but 19 missed by over 1 eV, and the worst by 3.9 eV. Sorted afterwards, those with a face that is said to be made neutral by a partly filled plane, or with a warning of a field, did no better than predicting no change, and those with a gap of over 6 eV were about 1.2 eV off. The work and the dipole are unchecked. About a fifth of the library was added after this comparison: most of its magnets, ordered alloys and semimetals, every crystal of over 24 atoms, and those with Pr, Nd or a noble gas.", "properties": {"valence offset": {"bar": "missed, with a mean error in a change of 0.92 eV, against a bar of 0.35 and 1.76 for predicting no change", "least_change_taken_as_resolved": "0.95 eV"}, "conduction offset": {"bar": "missed, with a mean error in a change of 0.70 eV, against a bar of 0.35 and 1.42 for predicting no change", "least_change_taken_as_resolved": "0.95 eV"}}}, "known_limit": "Our DFT code often warns that a k-mesh, which is shifted off Γ, lacks the crystal's symmetry. For 107 bulk crystals with that warning, the HSE06 gaps were within 0.1 eV of VASP's. Its effect on the slabs is untested.", "warnings": ["Nothing tests how far the two crystals would react in time, or whether this interface could be grown. Other faces, endings or oxygen contents can give very different values."], "substrate": {"formula": "NaInSe2", "space_group": "R-3m", "lattice_lengths_A": [3.979, 3.979, 20.692], "face": "(10-14)", "cells_in_the_ending": 1, "outer_planes_before_relaxing": "NaInSe₂, NaInSe₂ at 3.0 Å", "on_the_relaxed_bare_face": "each element's outermost atom lies at a depth of 0.0 Å for Se, 0.2 Å for Na and 0.5 Å for In", "hse06_gap_eV": 1.78, "r2scan_rvv10_gap_without_spin_orbit_coupling_eV": 1.46, "spin_orbit_coupling_included": true, "bare_ionisation_energy_eV": 5.6, "bare_electron_affinity_eV": 3.82}, "film": {"formula": "MgCl2", "space_group": "P-3m1", "lattice_lengths_A": [3.615, 3.615, 5.845], "face": "(0001)", "cells_in_the_ending": 1, "outer_planes_before_relaxing": "Cl, Mg at 1.4 Å, Cl at 2.7 Å", "on_the_relaxed_bare_face": "each element's outermost atom lies at a depth of 0.0 Å for Cl and 1.4 Å for Mg", "note": "The lattice lengths are the unstrained crystal's, and the bare levels the strained film's.", "hse06_gap_eV": 7.0, "r2scan_rvv10_gap_without_spin_orbit_coupling_eV": 6.38, "spin_orbit_coupling_included": false, "bare_ionisation_energy_eV": 8.93, "bare_electron_affinity_eV": 1.92}, "fit": "12 cells of MgCl₂(0001) on 4 of NaInSe₂(10-14), with [5-1-40] along [3-2-1-1], in 131.9 Å² and 272 atoms; the film is strained by +1.3% and −4.1% in the plane and +1.8% along its normal", "values": {"valence_offset_eV": -3.52, "conduction_offset_eV": 1.7, "work_of_separation_J_per_m2": 0.19, "shortest_distance_across_A": 3.31, "interface_dipole_eV": -0.2, "alignment": "straddling (type I), with the lower conduction edge in NaInSe₂ and the higher valence edge in NaInSe₂"}, "standard_errors": {}, "definitions": {"valence_offset_eV": "The film's valence edge less the substrate's.", "conduction_offset_eV": "The film's conduction edge less the substrate's.", "work_of_separation_J_per_m2": "The energy to part the interface into two relaxed slabs, with the film still strained.", "shortest_distance_across_A": "The shortest distance between an atom of the substrate and one of the film.", "interface_dipole_eV": "How far joining raises the film's levels against the substrate's, from where a common vacuum level puts them."}, "search": ["the learned potential PET-MAD, with D3's dispersion, relaxed 32 placings, and has a work of separation of 0.23 J/m² for this one", "NaInSe₂ ends, before relaxing and in one cell of its face, in NaInSe₂, NaInSe₂ at 3.0 Å", "MgCl₂ ends, before relaxing and in one cell of its face, in Cl, Mg at 1.4 Å, Cl at 2.7 Å"], "other_endings": [], "bonding": "shortest distance across 3.31 Å (Cl–Na, the film's atom first); contacts within 1.17 times their covalent radii and 0.7 Å of both atoms' shortest: none", "structure": {"cell_A": [[3.979, 8.288, 0.0], [-11.938, 8.288, 0.0], [0.0, 0.0, 57.6]], "symbols": "Se Na In Se Se Na In Se Se Na In Se Se Na In Se Se Na In Se Se Na In Se Se Na In Se Se Na In Se Se Na In Se Se Na In Se Se Na In Se Se Na In Se Se Na In Se Se Na In Se Se Na In Se Se Na In Se Se Na In Se Se Na In Se Se Na In Se Se Na In Se Se Na In Se Se Na In Se Se Na In Se Se Na In Se Se Na In Se Se Na In Se Se Na In Se Se Na In Se Se Na In Se Se Na In Se Se Na In Se Se Na In Se Cl Mg Cl Cl Mg Cl Cl Mg Cl Cl Mg Cl Cl Mg Cl Cl Mg Cl Cl Mg Cl Cl Mg Cl Cl Mg Cl Cl Mg Cl Cl Mg Cl Cl Mg Cl Cl Mg Cl Cl Mg Cl Cl Mg Cl Cl Mg Cl Cl Mg Cl Cl Mg Cl Cl Mg Cl Cl Mg Cl Cl Mg Cl Cl Mg Cl Cl Mg Cl Cl Mg Cl Cl Mg Cl Cl Mg Cl Cl Mg Cl Cl Mg Cl Cl Mg Cl Cl Mg Cl Cl Mg Cl Cl Mg Cl Cl Mg Cl Cl Mg Cl Cl Mg Cl Cl Mg Cl Cl Mg Cl Cl Mg Cl Cl Mg Cl Cl Mg Cl Cl Mg Cl Cl Mg Cl Cl Mg Cl Cl Mg Cl Cl Mg Cl Cl Mg Cl Cl Mg Cl Cl Mg Cl", "substrate_atoms": 128, "positions_from_the_learned_potential_A": [[-7.95, 13.7, 6.67], [-5.96, 11.42, 6.88], [-9.94, 7.16, 7.16], [-3.98, 9.11, 7.0], [-9.95, 7.31, 9.81], [-7.96, 13.37, 9.7], [-7.96, 9.25, 9.76], [-5.97, 11.15, 9.86], [-7.96, 9.24, 12.55], [-9.95, 7.02, 12.64], [-5.97, 11.17, 12.64], [-3.98, 13.09, 12.74], [-5.97, 11.15, 15.41], [-7.96, 8.93, 15.51], [-7.96, 13.08, 15.51], [-5.97, 15.0, 15.61], [-7.96, 13.06, 18.28], [-5.97, 10.84, 18.38], [-5.97, 14.99, 18.38], [-3.98, 8.62, 18.48], [-5.97, 14.97, 21.15], [-7.96, 12.75, 21.25], [-7.96, 8.61, 21.25], [-5.97, 10.53, 21.35], [-7.96, 8.62, 24.04], [-5.97, 14.7, 24.2], [-5.97, 10.52, 24.16], [-3.98, 12.46, 24.07], [-5.97, 10.67, 26.91], [-7.95, 8.36, 27.15], [-7.96, 12.61, 26.72], [-5.97, 14.35, 27.18], [-3.97, 13.7, 6.67], [-1.98, 11.42, 6.88], [-5.96, 7.16, 7.16], [-0.0, 9.11, 7.0], [-5.97, 7.31, 9.81], [-3.98, 13.37, 9.7], [-3.98, 9.25, 9.76], [-1.99, 11.15, 9.86], [-3.98, 9.24, 12.55], [-5.97, 7.02, 12.64], [-1.99, 11.17, 12.64], [-3.98, 4.8, 12.74], [-1.99, 11.15, 15.41], [-3.98, 8.93, 15.51], [-3.98, 13.08, 15.51], [-5.97, 6.71, 15.61], [-3.98, 13.06, 18.28], [-1.99, 10.84, 18.38], [-5.97, 6.7, 18.38], [-0.0, 8.62, 18.48], [-5.97, 6.69, 21.15], [-3.98, 12.75, 21.25], [-3.98, 8.61, 21.25], [-1.99, 10.53, 21.35], [-3.98, 8.62, 24.04], [-5.96, 6.41, 24.18], [-1.99, 10.52, 24.15], [-3.97, 4.17, 24.06], [-1.99, 10.68, 26.9], [-3.97, 8.36, 27.13], [-3.97, 12.63, 26.72], [-5.95, 6.1, 27.12], [0.01, 5.41, 6.67], [-9.94, 11.42, 6.88], [1.99, 7.16, 7.16], [-7.96, 9.11, 7.0], [1.99, 7.31, 9.81], [0.0, 5.08, 9.7], [0.0, 0.97, 9.76], [-9.95, 11.15, 9.86], [0.0, 0.95, 12.55], [1.99, 7.02, 12.64], [-9.95, 11.17, 12.64], [-7.96, 13.09, 12.74], [-9.95, 11.15, 15.41], [0.0, 0.64, 15.51], [0.0, 4.79, 15.51], [1.99, 6.71, 15.61], [0.0, 4.78, 18.28], [-9.95, 10.84, 18.38], [1.99, 6.7, 18.38], [-7.96, 8.62, 18.48], [1.99, 6.69, 21.15], [0.0, 4.47, 21.25], [0.0, 0.32, 21.25], [-9.95, 10.53, 21.35], [-0.0, 0.33, 24.04], [1.99, 6.41, 24.18], [-9.95, 10.52, 24.14], [-7.95, 12.46, 24.07], [-9.96, 10.66, 26.88], [-0.01, 0.08, 27.14], [-0.0, 4.33, 26.71], [1.98, 6.07, 27.12], [-3.97, 5.41, 6.67], [-1.98, 3.14, 6.88], [-1.98, 7.16, 7.16], [-0.0, 0.83, 7.0], [-1.99, 7.31, 9.81], [-3.98, 5.08, 9.7], [0.0, 9.25, 9.76], [-1.99, 2.87, 9.86], [0.0, 9.24, 12.55], [-1.99, 7.02, 12.64], [-1.99, 2.88, 12.64], [-0.0, 4.8, 12.74], [-1.99, 2.87, 15.41], [0.0, 8.93, 15.51], [-3.98, 4.79, 15.51], [-1.99, 6.71, 15.61], [-3.98, 4.78, 18.28], [-1.99, 2.56, 18.38], [-1.99, 6.7, 18.38], [-0.0, 0.34, 18.48], [-1.99, 6.69, 21.15], [-3.98, 4.47, 21.25], [-0.0, 8.61, 21.25], [-1.99, 2.25, 21.35], [-0.0, 8.62, 24.04], [-1.98, 6.41, 24.2], [-1.99, 2.23, 24.15], [-0.01, 4.17, 24.06], [-2.0, 2.38, 26.9], [0.0, 8.36, 27.21], [-3.97, 4.34, 26.71], [-1.98, 6.07, 27.16], [-4.07, 8.56, 50.93], [-1.99, 8.32, 49.54], [-2.88, 10.16, 48.16], [-4.16, 8.54, 45.08], [-2.07, 8.31, 43.69], [-2.96, 10.15, 42.3], [-4.16, 8.54, 39.13], [-2.07, 8.31, 37.74], [-2.96, 10.15, 36.35], [-4.25, 8.52, 33.26], [-2.2, 8.3, 31.85], [-3.1, 10.14, 30.46], [-3.74, 12.01, 50.93], [-1.65, 11.78, 49.54], [-6.53, 5.33, 48.16], [-3.83, 12.0, 45.08], [-1.73, 11.77, 43.69], [-6.61, 5.32, 42.3], [-3.83, 12.0, 39.13], [-1.73, 11.77, 37.74], [-6.61, 5.32, 36.35], [-3.91, 11.96, 33.29], [-1.85, 11.75, 31.87], [-6.76, 5.3, 30.53], [-7.39, 7.18, 50.93], [-5.3, 6.94, 49.54], [-6.2, 8.78, 48.16], [-7.47, 7.16, 45.08], [-5.38, 6.93, 43.69], [-6.28, 8.77, 42.3], [-7.47, 7.16, 39.13], [-5.38, 6.93, 37.74], [-6.28, 8.77, 36.35], [-7.56, 7.15, 33.31], [-5.51, 6.91, 31.91], [-6.4, 8.75, 30.5], [-7.06, 10.63, 50.93], [-4.97, 10.4, 49.54], [-5.87, 12.23, 48.16], [-7.14, 10.62, 45.08], [-5.05, 10.38, 43.69], [-5.94, 12.22, 42.3], [-7.14, 10.62, 39.13], [-5.05, 10.38, 37.74], [-5.94, 12.22, 36.35], [-7.23, 10.6, 33.31], [-5.17, 10.37, 31.91], [-6.05, 12.21, 30.53], [-6.73, 14.08, 50.93], [-4.64, 13.85, 49.54], [-9.51, 7.4, 48.16], [-6.81, 14.07, 45.08], [-4.72, 13.84, 43.69], [-9.59, 7.39, 42.3], [-6.81, 14.07, 39.13], [-4.72, 13.84, 37.74], [-9.59, 7.39, 36.35], [-6.9, 14.06, 33.33], [-4.83, 13.82, 31.95], [-9.68, 7.39, 30.56], [-10.38, 9.25, 50.93], [-8.29, 9.02, 49.54], [-9.18, 10.85, 48.16], [-10.46, 9.24, 45.08], [-8.37, 9.0, 43.69], [-9.26, 10.84, 42.3], [-10.46, 9.24, 39.13], [-8.37, 9.0, 37.74], [-9.26, 10.84, 36.35], [-10.58, 9.25, 33.3], [-8.48, 9.0, 31.97], [-9.33, 10.83, 30.53], [1.89, 4.41, 50.93], [-7.96, 12.47, 49.54], [-8.85, 14.31, 48.16], [1.81, 4.4, 45.08], [-8.04, 12.46, 43.69], [-8.93, 14.3, 42.3], [1.81, 4.4, 39.13], [-8.04, 12.46, 37.74], [-8.93, 14.3, 36.35], [1.69, 4.41, 33.26], [-8.13, 12.45, 31.96], [-8.97, 14.27, 30.53], [2.23, 7.87, 50.93], [-7.62, 15.92, 49.54], [-0.56, 1.18, 48.16], [2.14, 7.85, 45.08], [-7.7, 15.91, 43.69], [-0.64, 1.17, 42.3], [2.14, 7.85, 39.13], [-7.7, 15.91, 37.74], [-0.64, 1.17, 36.35], [2.0, 7.86, 33.21], [-7.8, 15.9, 31.95], [-0.7, 1.13, 30.44], [-1.42, 3.03, 50.93], [0.67, 2.8, 49.54], [-0.23, 4.64, 48.16], [-1.51, 3.02, 45.08], [0.59, 2.79, 43.69], [-0.31, 4.63, 42.3], [-1.51, 3.02, 39.13], [0.59, 2.79, 37.74], [-0.31, 4.63, 36.35], [-1.62, 3.01, 33.18], [0.5, 2.78, 31.87], [-0.38, 4.59, 30.42], [-1.09, 6.48, 50.93], [1.0, 6.25, 49.54], [0.1, 8.09, 48.16], [-1.17, 6.47, 45.08], [0.92, 6.24, 43.69], [0.02, 8.08, 42.3], [-1.17, 6.47, 39.13], [0.92, 6.24, 37.74], [0.02, 8.08, 36.35], [-1.27, 6.46, 33.17], [0.83, 6.22, 31.82], [-0.08, 8.06, 30.37], [-0.76, 9.94, 50.93], [1.33, 9.71, 49.54], [-3.54, 3.26, 48.16], [-0.84, 9.93, 45.08], [1.25, 9.69, 43.69], [-3.62, 3.24, 42.3], [-0.84, 9.93, 39.13], [1.25, 9.69, 37.74], [-3.62, 3.24, 36.35], [-0.93, 9.9, 33.19], [1.14, 9.69, 31.79], [-3.75, 3.24, 30.4], [-4.41, 5.1, 50.93], [-2.32, 4.87, 49.54], [-3.21, 6.71, 48.16], [-4.49, 5.09, 45.08], [-2.4, 4.86, 43.69], [-3.29, 6.7, 42.3], [-4.49, 5.09, 39.13], [-2.4, 4.86, 37.74], [-3.29, 6.7, 36.35], [-4.56, 5.06, 33.23], [-2.51, 4.85, 31.79], [-3.45, 6.7, 30.45]], "relaxed_positions_A": [[-7.95, 13.7, 6.67], [-5.96, 11.42, 6.88], [-9.94, 7.16, 7.16], [-3.98, 9.11, 7.0], [-9.95, 7.31, 9.81], [-7.96, 13.37, 9.7], [-7.96, 9.25, 9.76], [-5.97, 11.15, 9.86], [-7.96, 9.24, 12.55], [-9.95, 7.02, 12.64], [-5.97, 11.17, 12.64], [-3.98, 13.09, 12.74], [-5.97, 11.15, 15.41], [-7.96, 8.93, 15.51], [-7.96, 13.08, 15.51], [-5.97, 15.0, 15.61], [-7.96, 13.06, 18.28], [-5.97, 10.84, 18.38], [-5.97, 14.99, 18.38], [-3.98, 8.62, 18.48], [-5.97, 14.97, 21.15], [-7.96, 12.75, 21.25], [-7.96, 8.61, 21.25], [-5.97, 10.53, 21.35], [-7.96, 8.61, 24.05], [-5.97, 14.69, 24.2], [-5.97, 10.51, 24.14], [-3.98, 12.46, 24.08], [-5.96, 10.65, 26.92], [-7.95, 8.34, 27.07], [-7.96, 12.59, 26.72], [-5.97, 14.33, 27.19], [-3.97, 13.7, 6.67], [-1.98, 11.42, 6.88], [-5.96, 7.16, 7.16], [-0.0, 9.11, 7.0], [-5.97, 7.31, 9.81], [-3.98, 13.37, 9.7], [-3.98, 9.25, 9.76], [-1.99, 11.15, 9.86], [-3.98, 9.24, 12.55], [-5.97, 7.02, 12.64], [-1.99, 11.17, 12.64], [-3.98, 4.8, 12.74], [-1.99, 11.15, 15.41], [-3.98, 8.93, 15.51], [-3.98, 13.08, 15.51], [-5.97, 6.71, 15.61], [-3.98, 13.06, 18.28], [-1.99, 10.84, 18.38], [-5.97, 6.7, 18.38], [0.0, 8.62, 18.48], [-5.97, 6.69, 21.15], [-3.98, 12.75, 21.25], [-3.98, 8.61, 21.25], [-1.99, 10.53, 21.35], [-3.97, 8.62, 24.05], [-5.96, 6.41, 24.17], [-1.99, 10.52, 24.14], [-3.97, 4.18, 24.08], [-1.98, 10.67, 26.92], [-3.97, 8.35, 27.06], [-3.97, 12.61, 26.72], [-5.96, 6.08, 27.14], [0.01, 5.41, 6.67], [-9.94, 11.42, 6.88], [1.99, 7.16, 7.16], [-7.96, 9.11, 7.0], [1.99, 7.31, 9.81], [0.0, 5.08, 9.7], [0.0, 0.97, 9.76], [-9.95, 11.15, 9.86], [0.0, 0.95, 12.55], [1.99, 7.02, 12.64], [-9.95, 11.17, 12.64], [-7.96, 13.09, 12.74], [-9.95, 11.15, 15.41], [0.0, 0.64, 15.51], [0.0, 4.79, 15.51], [1.99, 6.71, 15.61], [0.0, 4.78, 18.28], [-9.95, 10.84, 18.38], [1.99, 6.7, 18.38], [-7.96, 8.62, 18.48], [1.99, 6.69, 21.15], [0.0, 4.47, 21.25], [0.0, 0.32, 21.25], [-9.95, 10.53, 21.35], [-0.0, 0.32, 24.05], [1.98, 6.4, 24.18], [-9.95, 10.51, 24.13], [-7.96, 12.46, 24.08], [-9.95, 10.64, 26.9], [-0.01, 0.06, 27.07], [-0.01, 4.3, 26.72], [1.98, 6.06, 27.14], [-3.97, 5.41, 6.67], [-1.98, 3.14, 6.88], [-1.98, 7.16, 7.16], [-0.0, 0.83, 7.0], [-1.99, 7.31, 9.81], [-3.98, 5.08, 9.7], [0.0, 9.25, 9.76], [-1.99, 2.87, 9.86], [0.0, 9.24, 12.55], [-1.99, 7.02, 12.64], [-1.99, 2.88, 12.64], [0.0, 4.8, 12.74], [-1.99, 2.87, 15.41], [0.0, 8.93, 15.51], [-3.98, 4.79, 15.51], [-1.99, 6.71, 15.61], [-3.98, 4.78, 18.28], [-1.99, 2.56, 18.38], [-1.99, 6.7, 18.38], [0.0, 0.34, 18.48], [-1.99, 6.69, 21.15], [-3.98, 4.47, 21.25], [0.0, 8.61, 21.25], [-1.99, 2.25, 21.35], [-0.0, 8.62, 24.06], [-1.99, 6.41, 24.19], [-1.99, 2.22, 24.14], [-0.0, 4.17, 24.07], [-1.99, 2.36, 26.92], [0.0, 8.34, 27.11], [-3.97, 4.32, 26.72], [-1.98, 6.06, 27.18], [-4.09, 8.56, 50.98], [-2.0, 8.33, 49.59], [-2.9, 10.17, 48.2], [-4.17, 8.55, 45.12], [-2.08, 8.32, 43.73], [-2.97, 10.16, 42.34], [-4.17, 8.55, 39.17], [-2.08, 8.32, 37.78], [-2.97, 10.16, 36.39], [-4.25, 8.52, 33.29], [-2.19, 8.3, 31.85], [-3.1, 10.14, 30.49], [-3.76, 12.02, 50.98], [-1.67, 11.78, 49.59], [-6.54, 5.33, 48.2], [-3.84, 12.0, 45.12], [-1.75, 11.77, 43.73], [-6.62, 5.32, 42.34], [-3.84, 12.0, 39.17], [-1.75, 11.77, 37.78], [-6.62, 5.32, 36.39], [-3.91, 11.96, 33.32], [-1.85, 11.75, 31.88], [-6.76, 5.3, 30.56], [-7.4, 7.18, 50.98], [-5.32, 6.95, 49.59], [-6.21, 8.79, 48.2], [-7.49, 7.17, 45.12], [-5.4, 6.94, 43.73], [-6.29, 8.78, 42.34], [-7.49, 7.17, 39.17], [-5.4, 6.94, 37.78], [-6.29, 8.78, 36.39], [-7.56, 7.15, 33.34], [-5.5, 6.91, 31.92], [-6.41, 8.76, 30.53], [-7.07, 10.63, 50.98], [-4.98, 10.4, 49.59], [-5.88, 12.24, 48.2], [-7.16, 10.62, 45.12], [-5.06, 10.39, 43.73], [-5.96, 12.23, 42.34], [-7.16, 10.62, 39.17], [-5.06, 10.39, 37.78], [-5.96, 12.23, 36.39], [-7.23, 10.6, 33.35], [-5.16, 10.37, 31.93], [-6.05, 12.21, 30.56], [-6.74, 14.09, 50.98], [-4.65, 13.86, 49.59], [-9.53, 7.4, 48.2], [-6.82, 14.08, 45.12], [-4.73, 13.84, 43.73], [-9.61, 7.39, 42.34], [-6.82, 14.08, 39.17], [-4.73, 13.84, 37.78], [-9.61, 7.39, 36.39], [-6.9, 14.07, 33.36], [-4.83, 13.82, 31.96], [-9.68, 7.39, 30.59], [-10.39, 9.25, 50.98], [-8.3, 9.02, 49.59], [-9.2, 10.86, 48.2], [-10.47, 9.24, 45.12], [-8.38, 9.01, 43.73], [-9.27, 10.85, 42.34], [-10.47, 9.24, 39.17], [-8.38, 9.01, 37.78], [-9.27, 10.85, 36.39], [-10.58, 9.25, 33.33], [-8.47, 9.0, 31.98], [-9.33, 10.83, 30.55], [1.88, 4.42, 50.98], [-7.97, 12.47, 49.59], [-8.86, 14.31, 48.2], [1.8, 4.41, 45.12], [-8.05, 12.46, 43.73], [-8.94, 14.3, 42.34], [1.8, 4.41, 39.17], [-8.05, 12.46, 37.78], [-8.94, 14.3, 36.39], [1.69, 4.4, 33.29], [-8.13, 12.45, 31.97], [-8.97, 14.27, 30.56], [2.21, 7.87, 50.98], [-7.64, 15.93, 49.59], [-0.57, 1.19, 48.2], [2.13, 7.86, 45.12], [-7.72, 15.92, 43.73], [-0.65, 1.18, 42.34], [2.13, 7.86, 39.17], [-7.72, 15.92, 37.78], [-0.65, 1.18, 36.39], [2.0, 7.86, 33.24], [-7.8, 15.9, 31.95], [-0.7, 1.13, 30.47], [-1.44, 3.04, 50.98], [0.65, 2.81, 49.59], [-0.24, 4.64, 48.2], [-1.52, 3.03, 45.12], [0.57, 2.79, 43.73], [-0.32, 4.63, 42.34], [-1.52, 3.03, 39.17], [0.57, 2.79, 37.78], [-0.32, 4.63, 36.39], [-1.62, 3.01, 33.21], [0.5, 2.78, 31.88], [-0.38, 4.59, 30.44], [-1.1, 6.49, 50.98], [0.98, 6.26, 49.59], [0.09, 8.1, 48.2], [-1.19, 6.48, 45.12], [0.9, 6.25, 43.73], [0.01, 8.08, 42.34], [-1.19, 6.48, 39.17], [0.9, 6.25, 37.78], [0.01, 8.08, 36.39], [-1.27, 6.46, 33.2], [0.83, 6.22, 31.83], [-0.08, 8.06, 30.4], [-0.77, 9.94, 50.98], [1.32, 9.71, 49.59], [-3.56, 3.26, 48.2], [-0.86, 9.93, 45.12], [1.24, 9.7, 43.73], [-3.64, 3.25, 42.34], [-0.86, 9.93, 39.17], [1.24, 9.7, 37.78], [-3.64, 3.25, 36.39], [-0.93, 9.9, 33.22], [1.15, 9.69, 31.8], [-3.75, 3.24, 30.43], [-4.42, 5.11, 50.98], [-2.33, 4.88, 49.59], [-3.23, 6.71, 48.2], [-4.5, 5.1, 45.12], [-2.41, 4.86, 43.73], [-3.31, 6.7, 42.34], [-4.5, 5.1, 39.17], [-2.41, 4.86, 37.78], [-3.31, 6.7, 36.39], [-4.56, 5.06, 33.26], [-2.5, 4.85, 31.81], [-3.45, 6.7, 30.48]], "largest_force_eV_per_A": 0.012}, "run_times": ["structure search with the learned potential PET-MAD and D3 (272 atoms): 368 s on 16 vCPUs (AMD EPYC).", "r²SCAN+rVV10 potentials and edges of a bulk crystal in our DFT code, 2 runs (3 to 4 atoms): 4 to 10 s each on 16 vCPUs (AMD EPYC).", "HSE06 band edges of a bulk crystal in our DFT code, 2 runs (3 to 4 atoms): 5 to 7 s each on 16 vCPUs (AMD EPYC).", "r²SCAN+rVV10 relaxation of a slab in our DFT code, 3 runs (128 to 272 atoms): 108 to 1,120 s each on 16 vCPUs (Intel Xeon).", "r²SCAN+rVV10 single point of a slab in our DFT code (272 atoms): 293 s on 60 vCPUs (Intel Xeon).", "r²SCAN+rVV10 single point of a slab in our DFT code, 2 runs (128 to 144 atoms): 187 to 289 s each on 16 vCPUs (Intel Xeon)."]}